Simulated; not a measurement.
{"formula": "HgB4O6F2", "space_group": "P-1", "property": "orbital make-up of the electronic states", "method": {"name": "r²SCAN, with Löwdin's projections of the states", "program": "our DFT code", "known_error": "In our tests on 61 crystals, our DFT code and VASP agreed within 0.05 eV on a centre and 1 point on a share nine times in ten, but another choice of orbitals often changes a share by 10 to 60% of itself, and typically moves a centre by 0.1 eV, or by 0.3 for an early metal's d and 0.7 for a metal's p."}, "notes": ["Our DFT code projects the states on free atoms' orbitals, made orthogonal by Löwdin's method, and our own script averages over energy, so counts and shares are approximate.", "A shell's centre is the mean energy of the middle 80% of its filled states, over all its element's atoms, and its marks are the means around their 10% and 90% points. Its count includes its share of the bonds, so a formally empty shell has one too.", "What a shell has below the lowest energy that is counted, as in the 2s bands of N, O and F, is left out, so its count can be short.", "Energies are from the valence-band top, and states are counted down to −12 eV, or −17 for Hg 5d. A shell may have gaps between its marks, so its centre is a mean and needn't be a level. Weight in a distant band can pull a mark far out, and the centre too.", "The shares of the highest filled and the lowest empty state are means over any states that are degenerate with them. Those within 0.3 eV can differ, since a flatter band nearby can outweigh that state.", "These states are calculated without spin–orbit coupling, which would split Hg 5d.", "The remaining notes are on the crystal's structure and ground state.", "The gap in r²SCAN is typically 20 to 30% too narrow, by our tests."], "caution": "Some of these results are doubtful; see the notes after them.", "structure": {"cell": {"a": 5.995, "b": 6.402, "c": 9.527, "alpha": 106.33, "beta": 97.66, "gamma": 116.88}, "sites": [["Hg", "2i", 0.1202, 0.4554, 0.2606], ["B", "2i", 0.0493, 0.2191, 0.8445], ["B", "2i", 0.2808, 0.0308, 0.7139], ["B", "2i", 0.3034, 0.3909, 0.6587], ["B", "2i", 0.4336, 0.1369, 0.2575], ["O", "2i", 0.1283, 0.0332, 0.8061], ["O", "2i", 0.1245, 0.3809, 0.7519], ["O", "2i", 0.2285, 0.8995, 0.1835], ["O", "2i", 0.3265, 0.8324, 0.6851], ["O", "2i", 0.3789, 0.2042, 0.6501], ["O", "2i", 0.4383, 0.3613, 0.2764], ["F", "2i", 0.1785, 0.3841, 1.001], ["F", "2i", 0.1771, 0.3508, 0.51]], "relaxed_in": "r²SCAN", "starting_structure": "a guess, made by putting other elements into another crystal's structure, and relaxing or resizing it with learned potentials"}, "values": {"filled_shells": {"Hg 5d": {"electrons_per_atom": 9.9, "centre_eV": -4.26, "lower_mark_eV": -5.8, "upper_mark_eV": -2.3}, "B 2p": {"electrons_per_atom": 1.0, "centre_eV": -5.17, "lower_mark_eV": -7.7, "upper_mark_eV": -2.2}, "O 2p": {"electrons_per_atom": 4.9, "centre_eV": -3.11, "lower_mark_eV": -7.5, "upper_mark_eV": -0.4}, "F 2p": {"electrons_per_atom": 5.6, "centre_eV": -3.27, "lower_mark_eV": -6.2, "upper_mark_eV": -1.3}}, "shares_within_0.3_eV_of_the_valence_band_top_percent": {"O 2p": 85, "F 2p": 8, "Hg 5d": 5, "B 2p": 1, "the rest": 2}, "shares_within_0.3_eV_of_the_conduction_band_bottom_percent": {"O 2p": 18, "Hg 5d": 3, "B 2p": 2, "F 2p": 1, "the rest": 76}, "shares_of_the_highest_filled_state_percent": {"O 2p": 87, "F 2p": 9, "Hg 5d": 2, "the rest": 1}, "shares_of_the_lowest_empty_state_percent": {"O 2p": 16, "Hg 5d": 3, "B 2p": 1, "the rest": 80}}, "ground_state": {"method": "r²SCAN", "program": "our DFT code", "energy_above_hull_meV_per_atom": 0, "magnetic_order": "none"}, "notes_on_the_results": {"notes": ["The rest of the states lies in shells that aren't named, such as most elements' outer s, or in no orbital, as between the atoms. At the conduction-band bottom it is so large that the named shells are a poor description. Most metals' empty p shells aren't projected on, so their neighbours' counts and shares take in part of that weight.", "The remaining notes are on the crystal's structure and ground state.", "The crystal's relaxation moved far from the starting structure."]}, "run_times": {"this_property": ["Our DFT code, r²SCAN single point with density of states (26 atoms, 75 k-points, 770-point k-mesh for the density of states): 51 s on 16 vCPUs (AMD EPYC)."]}}